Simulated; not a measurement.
{"series": "Wet etching by OH⁻ with N(CH₃)₄⁺, with 3 further water molecules: SiF₃ bound to SiH₃ through a bridge", "what_changes": "the bridge", "about": "These values are gathered from the members' own records, and the series may have further members that aren't given here. A pair of members is compared in the methods that have both. The methods disagree on it if two put it in opposite orders, each by more than any stated margin, and it's otherwise too close to tell if one is within that margin. Signs are counted likewise. A percentage is null where the mean size is within the margin. Agreement between methods doesn't show that they're right.", "quantities": [{"quantity": "the free-energy barrier at 25 °C, in kJ/mol, as the largest rise from the separate reactants, their complex or an intermediate", "methods_and_checks": ["Each cluster is a free molecule, whose name gives the bond that breaks after a dash, or as atoms 1 and 2 of its SMILES, and one step's rate isn't a film's etch rate. The functionals' values are def2-TZVPD single points by PySCF 2.15.1, in SMD water unless another continuum is named, on B3LYP-D4's structures, which a learned potential proposed, and with B3LYP-D4's vibrations. Any CCSD(T) is Psi4 1.11's DLPNO, with MP2's correction to the basis limit and ωB97M-V's solvation. The separate reactants are the cluster alone, and the etchant with its waters, each at 1 mol/L but for water, which is pure. Every method's barrier is along the path whose top is the lowest found by ωB97M-V, though it may start from a minimum beside that path, and every method's highest free energy is on that same path, which needn't be the lowest by the other methods. These calculations missed their check against measurements. ωB97M-V's barriers are 13 kJ/mol (17%) off on average for molecules in water, and order 49 of 53 clearly different pairs rightly, but its differences are about as far off as the measured ones are large. Against films' etch rates it's 27 kJ/mol (30%) off for Si, Ge and their compounds, and 44 (54%) too low for metals' oxides. It orders only 24 of 35 clear pairs of films rightly, and wrongly makes nitride faster than silica in dilute HF, and Ge slower than Si in H₂O₂.", "Water's own path also runs in such a bath, so a barrier above water's doesn't mean that this etchant slows the step.", "The etchant's parts start together, and the cost of bringing them together from a dilute bath is left out."], "members": [{"member": "SiF₃–OSiH₃", "note": "Associative. Its zero leaves out the coming together of C₄H₁₂N⁺ and OH⁻ from a dilute bath, whose free energy is +6 kJ/mol by ωB97M-V at 1 mol/L, from three waters round each.", "ωB97M-V": 71.8, "PBE0-D3(BJ)": 68.9, "r²SCAN-D4": 60.1, "LC-ωPBE-D3(BJ)": 68.0, "ωB97M-V in C-PCM": 71.3}, {"member": "SiF₃–NHSiH₃", "note": "Associative. Its zero leaves out the coming together of C₄H₁₂N⁺ and OH⁻ from a dilute bath, whose free energy is +6 kJ/mol by ωB97M-V at 1 mol/L, from three waters round each.", "ωB97M-V": 63.3, "PBE0-D3(BJ)": 54.3, "r²SCAN-D4": 47.5, "LC-ωPBE-D3(BJ)": 59.7, "ωB97M-V in C-PCM": 65.9}, {"member": "SiF₃–N(SiH₃)₂", "note": "Associative. Its zero leaves out the coming together of C₄H₁₂N⁺ and OH⁻ from a dilute bath, whose free energy is +6 kJ/mol by ωB97M-V at 1 mol/L, from three waters round each.", "ωB97M-V": 86.2, "PBE0-D3(BJ)": 76.9, "r²SCAN-D4": 70.6, "LC-ωPBE-D3(BJ)": 82.9, "ωB97M-V in C-PCM": 87.9}, {"member": "SiF₃–CH₂SiH₃", "note": "Associative. Its zero leaves out the coming together of C₄H₁₂N⁺ and OH⁻ from a dilute bath, whose free energy is +6 kJ/mol by ωB97M-V at 1 mol/L, from three waters round each.", "ωB97M-V": 140.5, "PBE0-D3(BJ)": 134.7, "r²SCAN-D4": 124.2, "LC-ωPBE-D3(BJ)": 141.8, "ωB97M-V in C-PCM": 135.8}], "agreement": {"margin": 4.0, "all methods": {"on_each_member's_sign": {"agree": 4, "disagree": 0}, "on_each_pair's_order": {"agree": 6, "disagree": 0}}, "PBE0-D3(BJ) against ωB97M-V": {"on_each_member's_sign": {"agree": 4, "disagree": 0}, "on_each_pair's_order": {"agree": 6, "disagree": 0}, "mean_difference": -6.75, "mean_absolute_difference_as_percent_of_the_mean_size": 7.5, "mean_absolute_difference_in_changes_between_members_as_percent_of_their_mean_size": 9.1}, "r²SCAN-D4 against ωB97M-V": {"on_each_member's_sign": {"agree": 4, "disagree": 0}, "on_each_pair's_order": {"agree": 6, "disagree": 0}, "mean_difference": -14.8, "mean_absolute_difference_as_percent_of_the_mean_size": 16.4, "mean_absolute_difference_in_changes_between_members_as_percent_of_their_mean_size": 5.7}, "LC-ωPBE-D3(BJ) against ωB97M-V": {"on_each_member's_sign": {"agree": 4, "disagree": 0}, "on_each_pair's_order": {"agree": 6, "disagree": 0}, "mean_difference": -2.35, "mean_absolute_difference_as_percent_of_the_mean_size": 3.3, "mean_absolute_difference_in_changes_between_members_as_percent_of_their_mean_size": 6.3}, "ωB97M-V in C-PCM against ωB97M-V": {"on_each_member's_sign": {"agree": 4, "disagree": 0}, "on_each_pair's_order": {"agree": 6, "disagree": 0}, "mean_difference": -0.225, "mean_absolute_difference_as_percent_of_the_mean_size": 2.6, "mean_absolute_difference_in_changes_between_members_as_percent_of_their_mean_size": 9.8}}}, {"quantity": "the path's highest free energy above the separate reactants at 25 °C, in kJ/mol", "methods_and_checks": ["Each cluster is a free molecule, whose name gives the bond that breaks after a dash, or as atoms 1 and 2 of its SMILES, and one step's rate isn't a film's etch rate. The functionals' values are def2-TZVPD single points by PySCF 2.15.1, in SMD water unless another continuum is named, on B3LYP-D4's structures, which a learned potential proposed, and with B3LYP-D4's vibrations. Any CCSD(T) is Psi4 1.11's DLPNO, with MP2's correction to the basis limit and ωB97M-V's solvation. The separate reactants are the cluster alone, and the etchant with its waters, each at 1 mol/L but for water, which is pure. Every method's barrier is along the path whose top is the lowest found by ωB97M-V, though it may start from a minimum beside that path, and every method's highest free energy is on that same path, which needn't be the lowest by the other methods. These calculations missed their check against measurements. ωB97M-V's barriers are 13 kJ/mol (17%) off on average for molecules in water, and order 49 of 53 clearly different pairs rightly, but its differences are about as far off as the measured ones are large. Against films' etch rates it's 27 kJ/mol (30%) off for Si, Ge and their compounds, and 44 (54%) too low for metals' oxides. It orders only 24 of 35 clear pairs of films rightly, and wrongly makes nitride faster than silica in dilute HF, and Ge slower than Si in H₂O₂.", "Water's own path also runs in such a bath, so a barrier above water's doesn't mean that this etchant slows the step.", "The etchant's parts start together, and the cost of bringing them together from a dilute bath is left out."], "members": [{"member": "SiF₃–OSiH₃", "ωB97M-V": 30.2, "PBE0-D3(BJ)": 30.6, "r²SCAN-D4": 28.1, "LC-ωPBE-D3(BJ)": 31.3, "ωB97M-V in C-PCM": 37.4}, {"member": "SiF₃–NHSiH₃", "ωB97M-V": 17.4, "PBE0-D3(BJ)": 19.1, "r²SCAN-D4": 14.9, "LC-ωPBE-D3(BJ)": 21.3, "ωB97M-V in C-PCM": 13.0}, {"member": "SiF₃–N(SiH₃)₂", "ωB97M-V": 27.4, "PBE0-D3(BJ)": 30.9, "r²SCAN-D4": 28.2, "LC-ωPBE-D3(BJ)": 30.7, "ωB97M-V in C-PCM": 31.2}, {"member": "SiF₃–CH₂SiH₃", "ωB97M-V": 77.4, "PBE0-D3(BJ)": 82.1, "r²SCAN-D4": 68.8, "LC-ωPBE-D3(BJ)": 82.9, "ωB97M-V in C-PCM": 66.8}], "agreement": {"margin": 4.0, "all methods": {"on_each_member's_sign": {"agree": 4, "disagree": 0}, "on_each_pair's_order": {"agree": 5, "disagree": 0, "too_close_to_tell": 1}}, "PBE0-D3(BJ) against ωB97M-V": {"on_each_member's_sign": {"agree": 4, "disagree": 0}, "on_each_pair's_order": {"agree": 5, "disagree": 0, "too_close_to_tell": 1}, "mean_difference": 2.57, "mean_absolute_difference_as_percent_of_the_mean_size": 6.8, "mean_absolute_difference_in_changes_between_members_as_percent_of_their_mean_size": 8.0}, "r²SCAN-D4 against ωB97M-V": {"on_each_member's_sign": {"agree": 4, "disagree": 0}, "on_each_pair's_order": {"agree": 5, "disagree": 0, "too_close_to_tell": 1}, "mean_difference": -3.1, "mean_absolute_difference_as_percent_of_the_mean_size": 9.2, "mean_absolute_difference_in_changes_between_members_as_percent_of_their_mean_size": 15.6}, "LC-ωPBE-D3(BJ) against ωB97M-V": {"on_each_member's_sign": {"agree": 4, "disagree": 0}, "on_each_pair's_order": {"agree": 5, "disagree": 0, "too_close_to_tell": 1}, "mean_difference": 3.45, "mean_absolute_difference_as_percent_of_the_mean_size": 9.1, "mean_absolute_difference_in_changes_between_members_as_percent_of_their_mean_size": 7.5}, "ωB97M-V in C-PCM against ωB97M-V": {"on_each_member's_sign": {"agree": 4, "disagree": 0}, "on_each_pair's_order": {"agree": 5, "disagree": 0, "too_close_to_tell": 1}, "mean_difference": -1.0, "mean_absolute_difference_as_percent_of_the_mean_size": 17.1, "mean_absolute_difference_in_changes_between_members_as_percent_of_their_mean_size": 33.7}}}]}